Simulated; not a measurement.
{"step": "CH2NH2* → CH2NH* + H*", "face": "β-Mo₂N(001)", "method": "r²SCAN+rVV10 single points in two plane-wave PAW programs, our DFT code and VASP 6.6.1 (at 600 eV, mostly on its GW or hard potentials, with real-space projectors and from a rough start in RPBE), on a saddle and the minima on its two sides, as rev-vdW-DF2 made them from a learned potential's path. They share the slab of 108 atoms, the k-mesh and the smearing. Both values are without spin, so that they can be compared. rev-vdW-DF2 found no moment at the saddle, though r²SCAN may have a lower, magnetic state. The minima needn't be the lowest states of the reactants and products, and a star marks what is adsorbed. This tests the programs, and says nothing of the functional's own error.", "bonded": {"before": "C to 1 Mo; N to 1 Mo", "top": "C to 1 Mo; N to 1 Mo; H to 1 Mo", "after": "C to 1 Mo; N to 2 Mo; H to 2 Mo"}, "top_above_the_minimum_before_it_eV": {"our DFT code": 1.124, "VASP": 1.119, "difference": "0.005 eV, 0.4% of their mean size"}, "top_above_the_minimum_after_it_eV": {"our DFT code": 0.984, "VASP": 0.986, "difference": "0.002 eV, 0.2% of their mean size"}, "run_times": ["r²SCAN+rVV10 single point on a slab in our DFT code, with a search for lower electronic states, 3 runs (114 atoms): 190 to 353 s each on 16 vCPUs (AMD EPYC)."]}